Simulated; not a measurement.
{"property": "nucleation of a metal on a surface: a small cluster, flat against heaped", "metal": "Mo", "atoms": 3, "substrate": "Ir(111)", "series": ["Mo clusters on Ir(111), by the number of atoms", "Clusters of 3 atoms on Ir(111), by the metal", "Clusters of 3 Mo atoms, by the substrate"], "slab": "The slab was cut from the bulk crystal, and its lowest 32 atoms are held. Its cell has 64 atoms.", "method": "Plane-wave PAW DFT, with a dipole correction, a 3×3 k-mesh and 0.15 eV of Gaussian smearing, from which the energies are extrapolated to none. r²SCAN+rVV10 (cutoff 570 eV) chose the structures. RPBE (420 eV) and PBEsol (420 eV) relaxed those again wherever they give a value, with no wider search. Each of these has its own lattice constant. In the DFT code each final energy had a search for lower electronic states with collinear spins, which doesn't try every magnetic order. There is no spin–orbit, zero-point or thermal term, and no vibrations were calculated. The free atom is in each method's lowest state, which needn't be the real atom's.", "search": "The learned potentials PET-MAD-S v1.6.0 and PET-OMat-S v1.0.0 (with D3) relaxed 200 random, grown and altered starts, and any that split or came within 4.3 Å of its periodic image was dropped. r²SCAN+rVV10 at 450 eV on a 2×2 k-mesh shifted off Γ began to relax 5 of their low structures, and went on with 1, of which 1 had the full settings. A potential also chose some of the relaxations' steps, but every structure here ends on DFT's own forces (at most 0.06 eV/Å, or 0.08 in the other relaxed methods).", "definitions": "A cluster is heaped if an atom sits on top of others, or stands over 1.2 Å above one and clearly further from the slab, so an upright one counts. Any other is called flat, and can be tilted, puckered or even three-dimensional. Either may be a saddle. One under which a bond of the slab has parted counts apart, as reacted. Reactions, alloying and defects weren't searched for. But for their difference, the energies are of the lower of flat and heaped, and a positive binding is a gain.", "known_errors": "This method missed our own marks against measurements. In r²SCAN+rVV10, dimers' binding on metals had a median error of 47% (0.09 eV; always guessing the measured median gives 34%), too strong in 6 of 14, with the right sign in 10 of 11 changes over 0.1 eV. Lone atoms' binding, nearly all on metals, had a median error of 26% (0.53 eV; always guessing the measured median gives 15%), too strong in 21 of 26, with the right sign in 48 of 62 changes over 0.1 eV. Whether the flat cluster of six is the lower gave the observed wetting in 50 of 59 pairs, and wrongly said 'wets' in 9 and 'does not wet' in 0, while guessing that metals alone are wetted gets 50. No nitride, silica or passivated face was among these. A search of twice the effort from another seed, on 25 random pairs of this sort, ended over 0.1 eV lower for 8 of 129 structures and as much higher for 1 (by at most 1.2 eV, or 11% of that one's binding against free atoms). It found 6 forms that the first hadn't, and missed 3. With a denser mesh (and a metal one layer thicker) or a wider sheet, the binding per atom of 12 clusters of four against free atoms moved by at most 0.09 eV (2%). Heaped less flat moved by at most 0.11 eV (10% of its mean size), but for one case whose new search missed the lowest heap, by 2.0 eV.", "energies_eV": {"binding per atom, against lone adatoms": {"r²SCAN+rVV10": 0.32, "RPBE": 0.29, "PBEsol": 0.38}, "binding of the last atom, against a lone adatom": {"r²SCAN+rVV10": 1.09, "RPBE": 1.0, "PBEsol": 1.18}, "energy per atom over the bulk metal": {"r²SCAN+rVV10": 0.84, "RPBE": 0.77, "PBEsol": 0.9}, "binding per atom, against free atoms": {"r²SCAN+rVV10": 5.15, "RPBE": 4.88, "PBEsol": 6.22}}, "agreement_on_the_sign": {"binding per atom, against lone adatoms": "all 3 methods agree"}, "forms_not_found": {"heaped": "The potentials' search gave no heaped structure, so DFT tried none."}, "structures_in_r²SCAN+rVV10": {"surface_cell_ang": [[10.84, 0.0], [5.42, 9.39]], "flat": {"shape": "planar", "raised_atoms": 0, "distances_between_neighbours_ang": [2.46, 2.46, 2.46], "each_atom's_nearest_in_the_slab_ang": ["Ir 2.51, Ir 2.51, Ir 2.69", "Ir 2.51, Ir 2.51, Ir 2.69", "Ir 2.51, Ir 2.51, Ir 2.69"], "heights_over_the_clean_slab's_highest_atom_but_H_ang": [2.08, 2.08, 2.08], "largest_move_of_a_slab_atom_but_H_ang": 0.13, "bader_charge_e": 1.64, "atoms'_Hirshfeld_moments_muB": [0.0, 0.0, 0.0], "moment_of_the_cell_muB": 0.0, "work_function_eV": 3.93, "binding_within_the_cluster_lifted_off_and_frozen_eV": 3.26, "binding_of_that_frozen_cluster_to_the_slab_eV": 12.19, "distance_to_its_periodic_image_ang": 8.4, "atoms_from_its_middle_ang": ["Mo 0.00 -1.42 0.00", "Mo 1.23 0.71 0.00", "Mo -1.23 0.71 0.00"], "nearest_slab_atoms_ang": ["Ir 1.41 -0.82 -1.98", "Ir 0.00 1.63 -1.98", "Ir -1.41 -0.81 -1.98", "Ir 2.76 1.59 -2.03", "Ir 0.00 -3.18 -2.03", "Ir -2.76 1.59 -2.03"]}}, "lone_adatom": {"binding_against_the_free_atom_eV": {"r²SCAN+rVV10": 4.83, "RPBE": 4.59, "PBEsol": 5.84}, "in_r²SCAN+rVV10": {"each_atom's_nearest_in_the_slab_ang": ["Ir 2.35, Ir 2.35, Ir 2.35"], "heights_over_the_clean_slab's_highest_atom_but_H_ang": [1.75], "largest_move_of_a_slab_atom_but_H_ang": 0.17, "bader_charge_e": 0.83, "atoms'_Hirshfeld_moments_muB": [0.0], "moment_of_the_cell_muB": 0.0, "work_function_eV": 4.55}}, "free_atom's_unpaired_electrons": {"r²SCAN+rVV10": 6.0, "RPBE": 6.0, "PBEsol": 6.0}, "bulk_metal_cohesive_energy_eV": {"r²SCAN+rVV10": 5.99, "RPBE": 5.65, "PBEsol": 7.12}, "clean_slab_in_r²SCAN+rVV10": {"work_function_eV": 5.57}, "other_runs": "Those of the lone adatom, the clean slab and the other references are in this pair's record of two atoms, and each smaller cluster's in its own.", "run_times": ["search for a cluster's structures on the learned potential PET-MAD-S v1.6.0 (67 atoms): 448 s on 8 vCPUs (AMD EPYC).", "search for a cluster's structures on the learned potential PET-OMat-S v1.0.0 (67 atoms): 201 s on 8 vCPUs (Intel Xeon).", "r²SCAN+rVV10 points of a first look at a cluster (first steps chosen on PET-MAD-S v1.6.0, corrected to them), in the DFT code, 2 runs (67 atoms): 329 to 377 s each on 8 vCPUs (Intel Xeon).", "r²SCAN+rVV10 points of a first look at a cluster (first steps chosen on PET-OMat-S v1.0.0, corrected to them), in the DFT code, 3 runs (67 atoms): 254 to 636 s each on 8 vCPUs (AMD EPYC, Intel Xeon).", "r²SCAN+rVV10 points that relax a cluster, with the search for lower states (first steps chosen on PET-MAD-S v1.6.0, corrected to them), in the DFT code (67 atoms): 1,227 s on 16 vCPUs (Intel Xeon).", "RPBE points that relax a cluster, with the search for lower states (first steps chosen on PET-MAD-S v1.6.0, corrected to them), in the DFT code (67 atoms): 501 s on 16 vCPUs (Intel Xeon).", "PBEsol points that relax a cluster, with the search for lower states (first steps chosen on PET-MAD-S v1.6.0, corrected to them), in the DFT code (67 atoms): 245 s on 16 vCPUs (AMD EPYC).", "r²SCAN+rVV10 single points of a cluster lifted off its slab, with the search for lower states, in the DFT code (3 atoms): 387 s on 8 vCPUs (Intel Xeon)."]}